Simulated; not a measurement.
{"series": "Thermal ALD on C54-TiSi₂(111) with Si2Cl6 and then H2", "what_changes": "the metal's precursor", "about": "These values are gathered from the members' own records, and the series may have further members that aren't given here. A pair of members is compared in the methods that have both. The methods disagree on it if two put it in opposite orders, each by more than any stated margin, and it's otherwise too close to tell if one is within that margin. Signs are counted likewise. A percentage is null where the mean size is within the margin. Agreement between methods doesn't show that they're right.", "quantities": [{"quantity": "the lowest temperature at which the precursor by itself goes on depositing its metal, or a carbide, nitride, oxide or phosphide of it, in K", "methods_and_checks": ["Our own mean-field simulations of thermal ALD on one face of the film, every 25 °C from 50 to 650 °C, with rate constants from plane-wave DFT: rev-vdW-DF2's structures and vibrations, and each functional's single points. Doses are 10 Pa of the precursor for 2 s and 100 Pa of each co-reactant for 10 s. optB88-vdW is close kin to rev-vdW-DF2, and RPBE has no dispersion, which can give a molecule a false barrier to landing. The model has only the film's own surface and buries free carbon only where a quantity says so, so it can miss the decomposition that ends a real window. It assumes that by-products never return, so that an uphill cycle can run, that a dose of Si or B limits itself, and that just one layer of a compound film can react in a cycle, and mixes freely. It also assumes that H and a co-reactant's own species don't crowd the precursor's, though in DFT's layers they do. Many windows rest on that, so a note gives rev-vdW-DF2's value with shared crowding where it differs. Each cycle has its own list of steps, whose choice can change a carbon-bearing precursor's growth hundreds of times, and decide whether there is any. A full layer can jam, since a step's products need their whole size in it, which can give a false lack of growth. Growth can be very sensitive to those sizes: making one residue 7% smaller cut one cycle's a hundredfold, and giving fragments that differ only in H their own sizes, in place of one, moved some onsets by over 200 K, in several functionals alike. Growth counts as the film's where it's near its composition, the precursor doesn't go on depositing with its residues, and no one foreign solid stays favoured, with over one atom a nm² of its foreign elements on the face, through all the doses (in unlimited growth, the precursor's) of the last cycle, or of most of the last ones where they swing. One usually is after some dose, so a real film may be impure. Growth doesn't count as self-limited where a longer dose of the precursor, or of a co-reactant with Al or Zn, was found to raise the deposit steeply, to several layers. All four functionals put every checked deposition from a halide, a carbonyl or RuO4 too far uphill, by about half of its enthalpy's mean size, so a lack of growth, or etching, may be false even where they agree. This model missed our pass mark against published processes (70% of each outcome right, and temperatures within 50 K, better than guessing their median and 75% in order). So did an earlier version, whose cases guided its changes. It ran at its own doses, on flat faces, and is fitted to no case, but wasn't built blind to any. Growth counted, self-limited or not, at any temperature that the paper tried, unless one foreign solid stayed favoured. The figures are rev-vdW-DF2's. Its new cases are too few for a pass. Of 6 processes that grew the metal, it grew it in 3, but all of those are just old cases with one more dose. In 6 that grew an oxide or a nitride, it grew no metal, but nothing else either. For 7 precursors, its temperatures of decomposition were a mean 219 K from the published ones (42% of the absolute temperature; +162 K with its sign), or 120 K (23%; +40 K) if their carbon can become graphite, against 85 K for guessing their median. Many of the published ones are only upper bounds, and one is disputed. On the old cases, which are no test of the changes, it grew the metal in 19 of the 24 that did (RPBE in 4, and rev-vdW-DF2 in 2 if every adsorbate crowds every other), and wrongly in 3 of the 11 that didn't. It was off by 78 K (16%; +58 K) in 18 lowest reported temperatures of growth, against 47 K for guessing, and by 267 K (50%; +255 K) in 8 of decomposition, or 126 K (24%; +37 K) with graphite, against 86 K. Temperatures outside 50 to 650 °C count as those ends, and without graphite 9 of the 15 precursors didn't decompose below 650 °C. Most of the processes that grew the metal burn the ligands of Ru, Rh or Ir, and none confirms the model's growth from a chloride, or of a silicide or an aluminide. The model also missed our pass mark on published processes for Co, Cu, Ni, Pt, W and four nitrides, with no silicide or aluminide among them. They were listed beforehand, but the model was then changed after runs on closely related cycles, and a few weren't calculated. In rev-vdW-DF2 it grew the metal in 13 of 15 that did (7 if every adsorbate crowds every other, and 4 in RPBE), though two of those were only a Cu precursor's own decomposition. The count stayed at 13 until more of nitrogen's steps were added, which made it 14, but that came after these results had been seen, so the gain is no test. It grew the metal in just 2 of 12 more that had been set aside as poorer tests. It grew a conducting nitride in 2 of 10 that did, and only from 450 °C. Of 28 that gave an oxide, another nitride or nothing, it wrongly grew the conductor in 11 (4 with that crowding), and nothing in 14. With O₂ or O₃ as the only co-reactant, all 12 processes of Co, Cu, Ni and W really gave oxides, but it gave the metal in 7. It was off by a mean 122 K (23% of the absolute temperature; +89 K with its sign) in 11 lowest reported temperatures of growth, most of all on the nitrides, against 79 K for guessing their median. In 11 temperatures of decomposition, many only bounds and none on Cu or Ni, it was off by 264 K (51%; +264 K), or 135 K (26%; +84 K) with graphite, against 66 K. Those figures count as 650 °C the 2 that didn't grow below that, and the 7 that didn't decompose (1 with graphite)."], "members": [{"member": "Ti(C6H6)2", "note": "No temperature can be given in rev-vdW-DF2, r²SCAN+rVV10, optB88-vdW and RPBE. The precursor's carbon has no sink in the model's main runs, so any that stays shuts the face, and limits the growth by assumption. A lack of deposition by the precursor alone, or a window's upper end, is therefore no sign that it's stable. In the other limit, if its carbon can also become graphite with no barrier, which may be too easy, the precursor alone first goes on depositing at 425 °C in rev-vdW-DF2. Only bare C atoms and chains become graphite, so any other fragments can jam the face, and delay that by over 100 K. Near or below the simulated amounts of C*, DFT's layers rebuild the face or react, so their saturation is unsure, and a real face may go on reacting."}, {"member": "Ti(CH3)2Cp2", "note": "No temperature can be given in rev-vdW-DF2, r²SCAN+rVV10, optB88-vdW and RPBE. The precursor's carbon has no sink in the model's main runs, so any that stays shuts the face, and limits the growth by assumption. A lack of deposition by the precursor alone, or a window's upper end, is therefore no sign that it's stable. In the other limit, if its carbon can also become graphite with no barrier, which may be too easy, the precursor alone first goes on depositing at 475 °C in rev-vdW-DF2. Only bare C atoms and chains become graphite, so any other fragments can jam the face, and delay that by over 100 K."}, {"member": "Ti(CH3)Cl3", "note": "No temperature can be given in rev-vdW-DF2, r²SCAN+rVV10, optB88-vdW and RPBE. The precursor's carbon has no sink in the model's main runs, so any that stays shuts the face, and limits the growth by assumption. A lack of deposition by the precursor alone, or a window's upper end, is therefore no sign that it's stable. In the other limit, if its carbon can also become graphite with no barrier, which may be too easy, the precursor alone first goes on depositing at 200 °C in rev-vdW-DF2. Only bare C atoms and chains become graphite, so any other fragments can jam the face, and delay that by over 100 K. Near or below the simulated amounts of C*, DFT's layers rebuild the face or react, so their saturation is unsure, and a real face may go on reacting."}, {"member": "Ti(CH3CH(CH3)O)4", "note": "No temperature can be given in rev-vdW-DF2, r²SCAN+rVV10, optB88-vdW and RPBE. The precursor's carbon has no sink in the model's main runs, so any that stays shuts the face, and limits the growth by assumption. A lack of deposition by the precursor alone, or a window's upper end, is therefore no sign that it's stable. In the other limit, if its carbon can also become graphite with no barrier, which may be too easy, the precursor alone first goes on depositing at 650 °C in rev-vdW-DF2. Only bare C atoms and chains become graphite, so any other fragments can jam the face, and delay that by over 100 K. Near or below the simulated amounts of O*, DFT's layers rebuild the face or react, so their saturation is unsure, and a real face may go on reacting."}, {"member": "Ti(N(CH3)2)2Cl2", "note": "No temperature can be given in RPBE. Any metal from the precursor by itself grows at this compound face's rates, though it would soon cover the face, so such growth may be false. The precursor's carbon has no sink in the model's main runs, so any that stays shuts the face, and limits the growth by assumption. A lack of deposition by the precursor alone, or a window's upper end, is therefore no sign that it's stable. In the other limit, if its carbon can also become graphite with no barrier, which may be too easy, the precursor alone first goes on depositing at 225 °C in rev-vdW-DF2. Only bare C atoms and chains become graphite, so any other fragments can jam the face, and delay that by over 100 K. Near or below the simulated amounts of N*, DFT's layers rebuild the face or react, so their saturation is unsure, and a real face may go on reacting.", "rev-vdW-DF2": 523.0, "r²SCAN+rVV10": 573.0, "optB88-vdW": 548.0}, {"member": "Ti(N(CH3)2)3Cp", "note": "No temperature can be given in rev-vdW-DF2, r²SCAN+rVV10, optB88-vdW and RPBE. The precursor's carbon has no sink in the model's main runs, so any that stays shuts the face, and limits the growth by assumption. A lack of deposition by the precursor alone, or a window's upper end, is therefore no sign that it's stable. In the other limit, if its carbon can also become graphite with no barrier, which may be too easy, the precursor alone first goes on depositing at 575 °C in rev-vdW-DF2. Only bare C atoms and chains become graphite, so any other fragments can jam the face, and delay that by over 100 K."}, {"member": "Ti(N(CH3)2)4", "note": "No temperature can be given in RPBE. With shared crowding, 448 K. Any metal from the precursor by itself grows at this compound face's rates, though it would soon cover the face, so such growth may be false. The precursor's carbon has no sink in the model's main runs, so any that stays shuts the face, and limits the growth by assumption. A lack of deposition by the precursor alone, or a window's upper end, is therefore no sign that it's stable. In the other limit, if its carbon can also become graphite with no barrier, which may be too easy, the precursor alone first goes on depositing at 150 °C in rev-vdW-DF2. Only bare C atoms and chains become graphite, so any other fragments can jam the face, and delay that by over 100 K. Near or below the simulated amounts of N*, DFT's layers rebuild the face or react, so their saturation is unsure, and a real face may go on reacting.", "rev-vdW-DF2": 523.0, "r²SCAN+rVV10": 523.0}, {"member": "TiBr4", "note": "None up to 923 K in rev-vdW-DF2, r²SCAN+rVV10, optB88-vdW and RPBE."}, {"member": "TiCl4", "note": "None up to 923 K in rev-vdW-DF2, r²SCAN+rVV10, optB88-vdW and RPBE."}, {"member": "TiCpCl3", "note": "No temperature can be given in rev-vdW-DF2, r²SCAN+rVV10, optB88-vdW and RPBE. The precursor's carbon has no sink in the model's main runs, so any that stays shuts the face, and limits the growth by assumption. A lack of deposition by the precursor alone, or a window's upper end, is therefore no sign that it's stable. In the other limit, if its carbon can also become graphite with no barrier, which may be too easy, the precursor alone first goes on depositing at 475 °C in rev-vdW-DF2. Only bare C atoms and chains become graphite, so any other fragments can jam the face, and delay that by over 100 K. Near or below the simulated amounts of C*, DFT's layers rebuild the face or react, so their saturation is unsure, and a real face may go on reacting."}, {"member": "TiF4", "note": "None up to 923 K in rev-vdW-DF2, r²SCAN+rVV10, optB88-vdW and RPBE. TiF3 leaves as fast as its vapour pressure in the model allows at 375 to 400 °C in r²SCAN+rVV10; 325 to 350 °C in optB88-vdW. That rate is an upper bound, and the pressure can be several powers of ten off, so any etching, onset or end of growth there is unsure."}, {"member": "TiI4", "note": "None up to 923 K in rev-vdW-DF2, r²SCAN+rVV10, optB88-vdW and RPBE."}]}, {"quantity": "the lowest temperature at which one dose of the precursor by itself leaves a C atom a nm² in broken ligands, in K", "methods_and_checks": ["Our own mean-field simulations of thermal ALD on one face of the film, every 25 °C from 50 to 650 °C, with rate constants from plane-wave DFT: rev-vdW-DF2's structures and vibrations, and each functional's single points. Doses are 10 Pa of the precursor for 2 s and 100 Pa of each co-reactant for 10 s. optB88-vdW is close kin to rev-vdW-DF2, and RPBE has no dispersion, which can give a molecule a false barrier to landing. The model has only the film's own surface and buries free carbon only where a quantity says so, so it can miss the decomposition that ends a real window. It assumes that by-products never return, so that an uphill cycle can run, that a dose of Si or B limits itself, and that just one layer of a compound film can react in a cycle, and mixes freely. It also assumes that H and a co-reactant's own species don't crowd the precursor's, though in DFT's layers they do. Many windows rest on that, so a note gives rev-vdW-DF2's value with shared crowding where it differs. Each cycle has its own list of steps, whose choice can change a carbon-bearing precursor's growth hundreds of times, and decide whether there is any. A full layer can jam, since a step's products need their whole size in it, which can give a false lack of growth. Growth can be very sensitive to those sizes: making one residue 7% smaller cut one cycle's a hundredfold, and giving fragments that differ only in H their own sizes, in place of one, moved some onsets by over 200 K, in several functionals alike. Growth counts as the film's where it's near its composition, the precursor doesn't go on depositing with its residues, and no one foreign solid stays favoured, with over one atom a nm² of its foreign elements on the face, through all the doses (in unlimited growth, the precursor's) of the last cycle, or of most of the last ones where they swing. One usually is after some dose, so a real film may be impure. Growth doesn't count as self-limited where a longer dose of the precursor, or of a co-reactant with Al or Zn, was found to raise the deposit steeply, to several layers. All four functionals put every checked deposition from a halide, a carbonyl or RuO4 too far uphill, by about half of its enthalpy's mean size, so a lack of growth, or etching, may be false even where they agree. This model missed our pass mark against published processes (70% of each outcome right, and temperatures within 50 K, better than guessing their median and 75% in order). So did an earlier version, whose cases guided its changes. It ran at its own doses, on flat faces, and is fitted to no case, but wasn't built blind to any. Growth counted, self-limited or not, at any temperature that the paper tried, unless one foreign solid stayed favoured. The figures are rev-vdW-DF2's. Its new cases are too few for a pass. Of 6 processes that grew the metal, it grew it in 3, but all of those are just old cases with one more dose. In 6 that grew an oxide or a nitride, it grew no metal, but nothing else either. For 7 precursors, its temperatures of decomposition were a mean 219 K from the published ones (42% of the absolute temperature; +162 K with its sign), or 120 K (23%; +40 K) if their carbon can become graphite, against 85 K for guessing their median. Many of the published ones are only upper bounds, and one is disputed. On the old cases, which are no test of the changes, it grew the metal in 19 of the 24 that did (RPBE in 4, and rev-vdW-DF2 in 2 if every adsorbate crowds every other), and wrongly in 3 of the 11 that didn't. It was off by 78 K (16%; +58 K) in 18 lowest reported temperatures of growth, against 47 K for guessing, and by 267 K (50%; +255 K) in 8 of decomposition, or 126 K (24%; +37 K) with graphite, against 86 K. Temperatures outside 50 to 650 °C count as those ends, and without graphite 9 of the 15 precursors didn't decompose below 650 °C. Most of the processes that grew the metal burn the ligands of Ru, Rh or Ir, and none confirms the model's growth from a chloride, or of a silicide or an aluminide. The model also missed our pass mark on published processes for Co, Cu, Ni, Pt, W and four nitrides, with no silicide or aluminide among them. They were listed beforehand, but the model was then changed after runs on closely related cycles, and a few weren't calculated. In rev-vdW-DF2 it grew the metal in 13 of 15 that did (7 if every adsorbate crowds every other, and 4 in RPBE), though two of those were only a Cu precursor's own decomposition. The count stayed at 13 until more of nitrogen's steps were added, which made it 14, but that came after these results had been seen, so the gain is no test. It grew the metal in just 2 of 12 more that had been set aside as poorer tests. It grew a conducting nitride in 2 of 10 that did, and only from 450 °C. Of 28 that gave an oxide, another nitride or nothing, it wrongly grew the conductor in 11 (4 with that crowding), and nothing in 14. With O₂ or O₃ as the only co-reactant, all 12 processes of Co, Cu, Ni and W really gave oxides, but it gave the metal in 7. It was off by a mean 122 K (23% of the absolute temperature; +89 K with its sign) in 11 lowest reported temperatures of growth, most of all on the nitrides, against 79 K for guessing their median. In 11 temperatures of decomposition, many only bounds and none on Cu or Ni, it was off by 264 K (51%; +264 K), or 135 K (26%; +84 K) with graphite, against 66 K. Those figures count as 650 °C the 2 that didn't grow below that, and the 7 that didn't decompose (1 with graphite)."], "members": [{"member": "Ti(C6H6)2", "note": "None up to 923 K in RPBE. Perhaps lower in rev-vdW-DF2, r²SCAN+rVV10 and optB88-vdW. The precursor's carbon has no sink in the model's main runs, so any that stays shuts the face, and limits the growth by assumption. A lack of deposition by the precursor alone, or a window's upper end, is therefore no sign that it's stable. In the other limit, if its carbon can also become graphite with no barrier, which may be too easy, the precursor alone first goes on depositing at 425 °C in rev-vdW-DF2. Only bare C atoms and chains become graphite, so any other fragments can jam the face, and delay that by over 100 K. Near or below the simulated amounts of C*, DFT's layers rebuild the face or react, so their saturation is unsure, and a real face may go on reacting.", "rev-vdW-DF2": 323.0, "r²SCAN+rVV10": 323.0, "optB88-vdW": 323.0}, {"member": "Ti(CH3)2Cp2", "note": "None up to 923 K in RPBE. Perhaps lower in rev-vdW-DF2, r²SCAN+rVV10 and optB88-vdW. The precursor's carbon has no sink in the model's main runs, so any that stays shuts the face, and limits the growth by assumption. A lack of deposition by the precursor alone, or a window's upper end, is therefore no sign that it's stable. In the other limit, if its carbon can also become graphite with no barrier, which may be too easy, the precursor alone first goes on depositing at 475 °C in rev-vdW-DF2. Only bare C atoms and chains become graphite, so any other fragments can jam the face, and delay that by over 100 K.", "rev-vdW-DF2": 323.0, "r²SCAN+rVV10": 323.0, "optB88-vdW": 323.0}, {"member": "Ti(CH3)Cl3", "note": "None up to 923 K in RPBE. Perhaps lower in rev-vdW-DF2, r²SCAN+rVV10 and optB88-vdW. The precursor's carbon has no sink in the model's main runs, so any that stays shuts the face, and limits the growth by assumption. A lack of deposition by the precursor alone, or a window's upper end, is therefore no sign that it's stable. In the other limit, if its carbon can also become graphite with no barrier, which may be too easy, the precursor alone first goes on depositing at 200 °C in rev-vdW-DF2. Only bare C atoms and chains become graphite, so any other fragments can jam the face, and delay that by over 100 K. Near or below the simulated amounts of C*, DFT's layers rebuild the face or react, so their saturation is unsure, and a real face may go on reacting.", "rev-vdW-DF2": 323.0, "r²SCAN+rVV10": 323.0, "optB88-vdW": 323.0}, {"member": "Ti(CH3CH(CH3)O)4", "note": "None up to 923 K in RPBE. With shared crowding, 398 K. The precursor's carbon has no sink in the model's main runs, so any that stays shuts the face, and limits the growth by assumption. A lack of deposition by the precursor alone, or a window's upper end, is therefore no sign that it's stable. In the other limit, if its carbon can also become graphite with no barrier, which may be too easy, the precursor alone first goes on depositing at 650 °C in rev-vdW-DF2. Only bare C atoms and chains become graphite, so any other fragments can jam the face, and delay that by over 100 K. Near or below the simulated amounts of O*, DFT's layers rebuild the face or react, so their saturation is unsure, and a real face may go on reacting.", "rev-vdW-DF2": 373.0, "r²SCAN+rVV10": 398.0, "optB88-vdW": 398.0}, {"member": "Ti(N(CH3)2)2Cl2", "note": "None up to 923 K in RPBE. With shared crowding, 398 K. Any metal from the precursor by itself grows at this compound face's rates, though it would soon cover the face, so such growth may be false. The precursor's carbon has no sink in the model's main runs, so any that stays shuts the face, and limits the growth by assumption. A lack of deposition by the precursor alone, or a window's upper end, is therefore no sign that it's stable. In the other limit, if its carbon can also become graphite with no barrier, which may be too easy, the precursor alone first goes on depositing at 225 °C in rev-vdW-DF2. Only bare C atoms and chains become graphite, so any other fragments can jam the face, and delay that by over 100 K. Near or below the simulated amounts of N*, DFT's layers rebuild the face or react, so their saturation is unsure, and a real face may go on reacting.", "rev-vdW-DF2": 373.0, "r²SCAN+rVV10": 423.0, "optB88-vdW": 423.0}, {"member": "Ti(N(CH3)2)3Cp", "note": "None up to 923 K in RPBE. With shared crowding, 423 K. The precursor's carbon has no sink in the model's main runs, so any that stays shuts the face, and limits the growth by assumption. A lack of deposition by the precursor alone, or a window's upper end, is therefore no sign that it's stable. In the other limit, if its carbon can also become graphite with no barrier, which may be too easy, the precursor alone first goes on depositing at 575 °C in rev-vdW-DF2. Only bare C atoms and chains become graphite, so any other fragments can jam the face, and delay that by over 100 K.", "rev-vdW-DF2": 398.0, "r²SCAN+rVV10": 423.0, "optB88-vdW": 423.0}, {"member": "Ti(N(CH3)2)4", "note": "None up to 923 K in RPBE. Perhaps lower in rev-vdW-DF2 and optB88-vdW. Any metal from the precursor by itself grows at this compound face's rates, though it would soon cover the face, so such growth may be false. The precursor's carbon has no sink in the model's main runs, so any that stays shuts the face, and limits the growth by assumption. A lack of deposition by the precursor alone, or a window's upper end, is therefore no sign that it's stable. In the other limit, if its carbon can also become graphite with no barrier, which may be too easy, the precursor alone first goes on depositing at 150 °C in rev-vdW-DF2. Only bare C atoms and chains become graphite, so any other fragments can jam the face, and delay that by over 100 K. Near or below the simulated amounts of N*, DFT's layers rebuild the face or react, so their saturation is unsure, and a real face may go on reacting.", "rev-vdW-DF2": 323.0, "r²SCAN+rVV10": 348.0, "optB88-vdW": 323.0}, {"member": "TiCpCl3", "note": "None up to 923 K in RPBE. The precursor's carbon has no sink in the model's main runs, so any that stays shuts the face, and limits the growth by assumption. A lack of deposition by the precursor alone, or a window's upper end, is therefore no sign that it's stable. In the other limit, if its carbon can also become graphite with no barrier, which may be too easy, the precursor alone first goes on depositing at 475 °C in rev-vdW-DF2. Only bare C atoms and chains become graphite, so any other fragments can jam the face, and delay that by over 100 K. Near or below the simulated amounts of C*, DFT's layers rebuild the face or react, so their saturation is unsure, and a real face may go on reacting.", "rev-vdW-DF2": 623.0, "r²SCAN+rVV10": 648.0}]}, {"quantity": "the lowest temperature at which the precursor by itself goes on depositing if its carbon can also become graphite with no barrier, in K", "methods_and_checks": ["Our own mean-field simulations of thermal ALD on one face of the film, every 25 °C from 50 to 650 °C, with rate constants from plane-wave DFT: rev-vdW-DF2's structures and vibrations, and each functional's single points. Doses are 10 Pa of the precursor for 2 s and 100 Pa of each co-reactant for 10 s. optB88-vdW is close kin to rev-vdW-DF2, and RPBE has no dispersion, which can give a molecule a false barrier to landing. The model has only the film's own surface and buries free carbon only where a quantity says so, so it can miss the decomposition that ends a real window. It assumes that by-products never return, so that an uphill cycle can run, that a dose of Si or B limits itself, and that just one layer of a compound film can react in a cycle, and mixes freely. It also assumes that H and a co-reactant's own species don't crowd the precursor's, though in DFT's layers they do. Many windows rest on that, so a note gives rev-vdW-DF2's value with shared crowding where it differs. Each cycle has its own list of steps, whose choice can change a carbon-bearing precursor's growth hundreds of times, and decide whether there is any. A full layer can jam, since a step's products need their whole size in it, which can give a false lack of growth. Growth can be very sensitive to those sizes: making one residue 7% smaller cut one cycle's a hundredfold, and giving fragments that differ only in H their own sizes, in place of one, moved some onsets by over 200 K, in several functionals alike. Growth counts as the film's where it's near its composition, the precursor doesn't go on depositing with its residues, and no one foreign solid stays favoured, with over one atom a nm² of its foreign elements on the face, through all the doses (in unlimited growth, the precursor's) of the last cycle, or of most of the last ones where they swing. One usually is after some dose, so a real film may be impure. Growth doesn't count as self-limited where a longer dose of the precursor, or of a co-reactant with Al or Zn, was found to raise the deposit steeply, to several layers. All four functionals put every checked deposition from a halide, a carbonyl or RuO4 too far uphill, by about half of its enthalpy's mean size, so a lack of growth, or etching, may be false even where they agree. This model missed our pass mark against published processes (70% of each outcome right, and temperatures within 50 K, better than guessing their median and 75% in order). So did an earlier version, whose cases guided its changes. It ran at its own doses, on flat faces, and is fitted to no case, but wasn't built blind to any. Growth counted, self-limited or not, at any temperature that the paper tried, unless one foreign solid stayed favoured. The figures are rev-vdW-DF2's. Its new cases are too few for a pass. Of 6 processes that grew the metal, it grew it in 3, but all of those are just old cases with one more dose. In 6 that grew an oxide or a nitride, it grew no metal, but nothing else either. For 7 precursors, its temperatures of decomposition were a mean 219 K from the published ones (42% of the absolute temperature; +162 K with its sign), or 120 K (23%; +40 K) if their carbon can become graphite, against 85 K for guessing their median. Many of the published ones are only upper bounds, and one is disputed. On the old cases, which are no test of the changes, it grew the metal in 19 of the 24 that did (RPBE in 4, and rev-vdW-DF2 in 2 if every adsorbate crowds every other), and wrongly in 3 of the 11 that didn't. It was off by 78 K (16%; +58 K) in 18 lowest reported temperatures of growth, against 47 K for guessing, and by 267 K (50%; +255 K) in 8 of decomposition, or 126 K (24%; +37 K) with graphite, against 86 K. Temperatures outside 50 to 650 °C count as those ends, and without graphite 9 of the 15 precursors didn't decompose below 650 °C. Most of the processes that grew the metal burn the ligands of Ru, Rh or Ir, and none confirms the model's growth from a chloride, or of a silicide or an aluminide. The model also missed our pass mark on published processes for Co, Cu, Ni, Pt, W and four nitrides, with no silicide or aluminide among them. They were listed beforehand, but the model was then changed after runs on closely related cycles, and a few weren't calculated. In rev-vdW-DF2 it grew the metal in 13 of 15 that did (7 if every adsorbate crowds every other, and 4 in RPBE), though two of those were only a Cu precursor's own decomposition. The count stayed at 13 until more of nitrogen's steps were added, which made it 14, but that came after these results had been seen, so the gain is no test. It grew the metal in just 2 of 12 more that had been set aside as poorer tests. It grew a conducting nitride in 2 of 10 that did, and only from 450 °C. Of 28 that gave an oxide, another nitride or nothing, it wrongly grew the conductor in 11 (4 with that crowding), and nothing in 14. With O₂ or O₃ as the only co-reactant, all 12 processes of Co, Cu, Ni and W really gave oxides, but it gave the metal in 7. It was off by a mean 122 K (23% of the absolute temperature; +89 K with its sign) in 11 lowest reported temperatures of growth, most of all on the nitrides, against 79 K for guessing their median. In 11 temperatures of decomposition, many only bounds and none on Cu or Ni, it was off by 264 K (51%; +264 K), or 135 K (26%; +84 K) with graphite, against 66 K. Those figures count as 650 °C the 2 that didn't grow below that, and the 7 that didn't decompose (1 with graphite)."], "members": [{"member": "Ti(C6H6)2", "note": "No temperature can be given in RPBE. The precursor's carbon has no sink in the model's main runs, so any that stays shuts the face, and limits the growth by assumption. A lack of deposition by the precursor alone, or a window's upper end, is therefore no sign that it's stable. In the other limit, if its carbon can also become graphite with no barrier, which may be too easy, the precursor alone first goes on depositing at 425 °C in rev-vdW-DF2. Only bare C atoms and chains become graphite, so any other fragments can jam the face, and delay that by over 100 K. Near or below the simulated amounts of C*, DFT's layers rebuild the face or react, so their saturation is unsure, and a real face may go on reacting.", "rev-vdW-DF2": 698.0, "r²SCAN+rVV10": 748.0, "optB88-vdW": 723.0}, {"member": "Ti(CH3)2Cp2", "note": "No temperature can be given in RPBE. The precursor's carbon has no sink in the model's main runs, so any that stays shuts the face, and limits the growth by assumption. A lack of deposition by the precursor alone, or a window's upper end, is therefore no sign that it's stable. In the other limit, if its carbon can also become graphite with no barrier, which may be too easy, the precursor alone first goes on depositing at 475 °C in rev-vdW-DF2. Only bare C atoms and chains become graphite, so any other fragments can jam the face, and delay that by over 100 K.", "rev-vdW-DF2": 748.0, "r²SCAN+rVV10": 748.0, "optB88-vdW": 723.0}, {"member": "Ti(CH3)Cl3", "note": "No temperature can be given in RPBE. The precursor's carbon has no sink in the model's main runs, so any that stays shuts the face, and limits the growth by assumption. A lack of deposition by the precursor alone, or a window's upper end, is therefore no sign that it's stable. In the other limit, if its carbon can also become graphite with no barrier, which may be too easy, the precursor alone first goes on depositing at 200 °C in rev-vdW-DF2. Only bare C atoms and chains become graphite, so any other fragments can jam the face, and delay that by over 100 K. Near or below the simulated amounts of C*, DFT's layers rebuild the face or react, so their saturation is unsure, and a real face may go on reacting.", "r²SCAN+rVV10": 523.0}, {"member": "Ti(CH3CH(CH3)O)4", "note": "No temperature can be given in r²SCAN+rVV10, optB88-vdW and RPBE. With shared crowding, none. The precursor's carbon has no sink in the model's main runs, so any that stays shuts the face, and limits the growth by assumption. A lack of deposition by the precursor alone, or a window's upper end, is therefore no sign that it's stable. In the other limit, if its carbon can also become graphite with no barrier, which may be too easy, the precursor alone first goes on depositing at 650 °C in rev-vdW-DF2. Only bare C atoms and chains become graphite, so any other fragments can jam the face, and delay that by over 100 K. Near or below the simulated amounts of O*, DFT's layers rebuild the face or react, so their saturation is unsure, and a real face may go on reacting.", "rev-vdW-DF2": 923.0}, {"member": "Ti(N(CH3)2)2Cl2", "note": "No temperature can be given in RPBE. Any metal from the precursor by itself grows at this compound face's rates, though it would soon cover the face, so such growth may be false. The precursor's carbon has no sink in the model's main runs, so any that stays shuts the face, and limits the growth by assumption. A lack of deposition by the precursor alone, or a window's upper end, is therefore no sign that it's stable. In the other limit, if its carbon can also become graphite with no barrier, which may be too easy, the precursor alone first goes on depositing at 225 °C in rev-vdW-DF2. Only bare C atoms and chains become graphite, so any other fragments can jam the face, and delay that by over 100 K. Near or below the simulated amounts of N*, DFT's layers rebuild the face or react, so their saturation is unsure, and a real face may go on reacting.", "rev-vdW-DF2": 498.0, "r²SCAN+rVV10": 523.0, "optB88-vdW": 498.0}, {"member": "Ti(N(CH3)2)3Cp", "note": "No temperature can be given in RPBE. With shared crowding, none. The precursor's carbon has no sink in the model's main runs, so any that stays shuts the face, and limits the growth by assumption. A lack of deposition by the precursor alone, or a window's upper end, is therefore no sign that it's stable. In the other limit, if its carbon can also become graphite with no barrier, which may be too easy, the precursor alone first goes on depositing at 575 °C in rev-vdW-DF2. Only bare C atoms and chains become graphite, so any other fragments can jam the face, and delay that by over 100 K.", "rev-vdW-DF2": 848.0, "r²SCAN+rVV10": 773.0, "optB88-vdW": 723.0}, {"member": "Ti(N(CH3)2)4", "note": "No temperature can be given in RPBE. Any metal from the precursor by itself grows at this compound face's rates, though it would soon cover the face, so such growth may be false. The precursor's carbon has no sink in the model's main runs, so any that stays shuts the face, and limits the growth by assumption. A lack of deposition by the precursor alone, or a window's upper end, is therefore no sign that it's stable. In the other limit, if its carbon can also become graphite with no barrier, which may be too easy, the precursor alone first goes on depositing at 150 °C in rev-vdW-DF2. Only bare C atoms and chains become graphite, so any other fragments can jam the face, and delay that by over 100 K. Near or below the simulated amounts of N*, DFT's layers rebuild the face or react, so their saturation is unsure, and a real face may go on reacting.", "rev-vdW-DF2": 423.0, "r²SCAN+rVV10": 448.0, "optB88-vdW": 423.0}, {"member": "TiCpCl3", "note": "No temperature can be given in RPBE. With shared crowding, 923 K. The precursor's carbon has no sink in the model's main runs, so any that stays shuts the face, and limits the growth by assumption. A lack of deposition by the precursor alone, or a window's upper end, is therefore no sign that it's stable. In the other limit, if its carbon can also become graphite with no barrier, which may be too easy, the precursor alone first goes on depositing at 475 °C in rev-vdW-DF2. Only bare C atoms and chains become graphite, so any other fragments can jam the face, and delay that by over 100 K. Near or below the simulated amounts of C*, DFT's layers rebuild the face or react, so their saturation is unsure, and a real face may go on reacting.", "rev-vdW-DF2": 748.0, "r²SCAN+rVV10": 773.0, "optB88-vdW": 723.0}]}, {"quantity": "the width of the film's window of self-limited growth up to 400 °C, in K (25 for each temperature in it)", "methods_and_checks": ["Our own mean-field simulations of thermal ALD on one face of the film, every 25 °C from 50 to 650 °C, with rate constants from plane-wave DFT: rev-vdW-DF2's structures and vibrations, and each functional's single points. Doses are 10 Pa of the precursor for 2 s and 100 Pa of each co-reactant for 10 s. optB88-vdW is close kin to rev-vdW-DF2, and RPBE has no dispersion, which can give a molecule a false barrier to landing. The model has only the film's own surface and buries free carbon only where a quantity says so, so it can miss the decomposition that ends a real window. It assumes that by-products never return, so that an uphill cycle can run, that a dose of Si or B limits itself, and that just one layer of a compound film can react in a cycle, and mixes freely. It also assumes that H and a co-reactant's own species don't crowd the precursor's, though in DFT's layers they do. Many windows rest on that, so a note gives rev-vdW-DF2's value with shared crowding where it differs. Each cycle has its own list of steps, whose choice can change a carbon-bearing precursor's growth hundreds of times, and decide whether there is any. A full layer can jam, since a step's products need their whole size in it, which can give a false lack of growth. Growth can be very sensitive to those sizes: making one residue 7% smaller cut one cycle's a hundredfold, and giving fragments that differ only in H their own sizes, in place of one, moved some onsets by over 200 K, in several functionals alike. Growth counts as the film's where it's near its composition, the precursor doesn't go on depositing with its residues, and no one foreign solid stays favoured, with over one atom a nm² of its foreign elements on the face, through all the doses (in unlimited growth, the precursor's) of the last cycle, or of most of the last ones where they swing. One usually is after some dose, so a real film may be impure. Growth doesn't count as self-limited where a longer dose of the precursor, or of a co-reactant with Al or Zn, was found to raise the deposit steeply, to several layers. All four functionals put every checked deposition from a halide, a carbonyl or RuO4 too far uphill, by about half of its enthalpy's mean size, so a lack of growth, or etching, may be false even where they agree. This model missed our pass mark against published processes (70% of each outcome right, and temperatures within 50 K, better than guessing their median and 75% in order). So did an earlier version, whose cases guided its changes. It ran at its own doses, on flat faces, and is fitted to no case, but wasn't built blind to any. Growth counted, self-limited or not, at any temperature that the paper tried, unless one foreign solid stayed favoured. The figures are rev-vdW-DF2's. Its new cases are too few for a pass. Of 6 processes that grew the metal, it grew it in 3, but all of those are just old cases with one more dose. In 6 that grew an oxide or a nitride, it grew no metal, but nothing else either. For 7 precursors, its temperatures of decomposition were a mean 219 K from the published ones (42% of the absolute temperature; +162 K with its sign), or 120 K (23%; +40 K) if their carbon can become graphite, against 85 K for guessing their median. Many of the published ones are only upper bounds, and one is disputed. On the old cases, which are no test of the changes, it grew the metal in 19 of the 24 that did (RPBE in 4, and rev-vdW-DF2 in 2 if every adsorbate crowds every other), and wrongly in 3 of the 11 that didn't. It was off by 78 K (16%; +58 K) in 18 lowest reported temperatures of growth, against 47 K for guessing, and by 267 K (50%; +255 K) in 8 of decomposition, or 126 K (24%; +37 K) with graphite, against 86 K. Temperatures outside 50 to 650 °C count as those ends, and without graphite 9 of the 15 precursors didn't decompose below 650 °C. Most of the processes that grew the metal burn the ligands of Ru, Rh or Ir, and none confirms the model's growth from a chloride, or of a silicide or an aluminide. The model also missed our pass mark on published processes for Co, Cu, Ni, Pt, W and four nitrides, with no silicide or aluminide among them. They were listed beforehand, but the model was then changed after runs on closely related cycles, and a few weren't calculated. In rev-vdW-DF2 it grew the metal in 13 of 15 that did (7 if every adsorbate crowds every other, and 4 in RPBE), though two of those were only a Cu precursor's own decomposition. The count stayed at 13 until more of nitrogen's steps were added, which made it 14, but that came after these results had been seen, so the gain is no test. It grew the metal in just 2 of 12 more that had been set aside as poorer tests. It grew a conducting nitride in 2 of 10 that did, and only from 450 °C. Of 28 that gave an oxide, another nitride or nothing, it wrongly grew the conductor in 11 (4 with that crowding), and nothing in 14. With O₂ or O₃ as the only co-reactant, all 12 processes of Co, Cu, Ni and W really gave oxides, but it gave the metal in 7. It was off by a mean 122 K (23% of the absolute temperature; +89 K with its sign) in 11 lowest reported temperatures of growth, most of all on the nitrides, against 79 K for guessing their median. In 11 temperatures of decomposition, many only bounds and none on Cu or Ni, it was off by 264 K (51%; +264 K), or 135 K (26%; +84 K) with graphite, against 66 K. Those figures count as 650 °C the 2 that didn't grow below that, and the 7 that didn't decompose (1 with graphite)."], "members": [{"member": "Ti(C6H6)2", "note": "The precursor's carbon has no sink in the model's main runs, so any that stays shuts the face, and limits the growth by assumption. A lack of deposition by the precursor alone, or a window's upper end, is therefore no sign that it's stable. In the other limit, if its carbon can also become graphite with no barrier, which may be too easy, the precursor alone first goes on depositing at 425 °C in rev-vdW-DF2. Only bare C atoms and chains become graphite, so any other fragments can jam the face, and delay that by over 100 K. Near or below the simulated amounts of C* and Si*, DFT's layers rebuild the face or react, so their saturation is unsure, and a real face may go on reacting.", "rev-vdW-DF2": 0.0, "r²SCAN+rVV10": 0.0, "optB88-vdW": 0.0, "RPBE": 0.0}, {"member": "Ti(CH3)2Cp2", "note": "The precursor's carbon has no sink in the model's main runs, so any that stays shuts the face, and limits the growth by assumption. A lack of deposition by the precursor alone, or a window's upper end, is therefore no sign that it's stable. In the other limit, if its carbon can also become graphite with no barrier, which may be too easy, the precursor alone first goes on depositing at 475 °C in rev-vdW-DF2. Only bare C atoms and chains become graphite, so any other fragments can jam the face, and delay that by over 100 K. Near or below the simulated amounts of Si*, DFT's layers rebuild the face or react, so their saturation is unsure, and a real face may go on reacting.", "rev-vdW-DF2": 0.0, "r²SCAN+rVV10": 0.0, "optB88-vdW": 0.0, "RPBE": 0.0}, {"member": "Ti(CH3)Cl3", "note": "The precursor's carbon has no sink in the model's main runs, so any that stays shuts the face, and limits the growth by assumption. A lack of deposition by the precursor alone, or a window's upper end, is therefore no sign that it's stable. In the other limit, if its carbon can also become graphite with no barrier, which may be too easy, the precursor alone first goes on depositing at 200 °C in rev-vdW-DF2. Only bare C atoms and chains become graphite, so any other fragments can jam the face, and delay that by over 100 K. TiCl3 leaves as fast as its vapour pressure in the model allows at 200 to 225 °C in r²SCAN+rVV10. That rate is an upper bound, and the pressure can be several powers of ten off, so any etching, onset or end of growth there is unsure. Up to 400 °C the film is etched as TiCl4 in only some functionals (250 to 375 °C in optB88-vdW), so that may be their error. Near or below the simulated amounts of C* and Si*, DFT's layers rebuild the face or react, so their saturation is unsure, and a real face may go on reacting.", "rev-vdW-DF2": 0.0, "r²SCAN+rVV10": 0.0, "optB88-vdW": 0.0, "RPBE": 0.0}, {"member": "Ti(CH3CH(CH3)O)4", "note": "The precursor's carbon has no sink in the model's main runs, so any that stays shuts the face, and limits the growth by assumption. A lack of deposition by the precursor alone, or a window's upper end, is therefore no sign that it's stable. In the other limit, if its carbon can also become graphite with no barrier, which may be too easy, the precursor alone first goes on depositing at 650 °C in rev-vdW-DF2. Only bare C atoms and chains become graphite, so any other fragments can jam the face, and delay that by over 100 K. Near or below the simulated amounts of O* and Si*, DFT's layers rebuild the face or react, so their saturation is unsure, and a real face may go on reacting.", "rev-vdW-DF2": 0.0, "r²SCAN+rVV10": 0.0, "optB88-vdW": 0.0, "RPBE": 0.0}, {"member": "Ti(N(CH3)2)2Cl2", "note": "Any metal from the precursor by itself grows at this compound face's rates, though it would soon cover the face, so such growth may be false. The precursor's carbon has no sink in the model's main runs, so any that stays shuts the face, and limits the growth by assumption. A lack of deposition by the precursor alone, or a window's upper end, is therefore no sign that it's stable. In the other limit, if its carbon can also become graphite with no barrier, which may be too easy, the precursor alone first goes on depositing at 225 °C in rev-vdW-DF2. Only bare C atoms and chains become graphite, so any other fragments can jam the face, and delay that by over 100 K. Up to 400 °C the film is etched as TiCl4 in only some functionals (250 to 275 °C in optB88-vdW), so that may be their error. Near or below the simulated amounts of N* and Si*, DFT's layers rebuild the face or react, so their saturation is unsure, and a real face may go on reacting.", "rev-vdW-DF2": 0.0, "r²SCAN+rVV10": 0.0, "optB88-vdW": 0.0, "RPBE": 0.0}, {"member": "Ti(N(CH3)2)3Cp", "note": "The precursor's carbon has no sink in the model's main runs, so any that stays shuts the face, and limits the growth by assumption. A lack of deposition by the precursor alone, or a window's upper end, is therefore no sign that it's stable. In the other limit, if its carbon can also become graphite with no barrier, which may be too easy, the precursor alone first goes on depositing at 575 °C in rev-vdW-DF2. Only bare C atoms and chains become graphite, so any other fragments can jam the face, and delay that by over 100 K. Near or below the simulated amounts of Si*, DFT's layers rebuild the face or react, so their saturation is unsure, and a real face may go on reacting.", "rev-vdW-DF2": 0.0, "r²SCAN+rVV10": 0.0, "optB88-vdW": 0.0, "RPBE": 0.0}, {"member": "Ti(N(CH3)2)4", "note": "Any metal from the precursor by itself grows at this compound face's rates, though it would soon cover the face, so such growth may be false. The precursor's carbon has no sink in the model's main runs, so any that stays shuts the face, and limits the growth by assumption. A lack of deposition by the precursor alone, or a window's upper end, is therefore no sign that it's stable. In the other limit, if its carbon can also become graphite with no barrier, which may be too easy, the precursor alone first goes on depositing at 150 °C in rev-vdW-DF2. Only bare C atoms and chains become graphite, so any other fragments can jam the face, and delay that by over 100 K. Near or below the simulated amounts of N* and Si*, DFT's layers rebuild the face or react, so their saturation is unsure, and a real face may go on reacting.", "rev-vdW-DF2": 0.0, "r²SCAN+rVV10": 0.0, "optB88-vdW": 0.0, "RPBE": 0.0}, {"member": "TiBr4", "note": "Near or below the simulated amounts of Si*, DFT's layers rebuild the face or react, so their saturation is unsure, and a real face may go on reacting.", "rev-vdW-DF2": 0.0, "r²SCAN+rVV10": 0.0, "optB88-vdW": 0.0, "RPBE": 0.0}, {"member": "TiCl4", "note": "Near or below the simulated amounts of Si*, DFT's layers rebuild the face or react, so their saturation is unsure, and a real face may go on reacting.", "rev-vdW-DF2": 0.0, "r²SCAN+rVV10": 0.0, "optB88-vdW": 0.0, "RPBE": 0.0}, {"member": "TiCpCl3", "note": "The precursor's carbon has no sink in the model's main runs, so any that stays shuts the face, and limits the growth by assumption. A lack of deposition by the precursor alone, or a window's upper end, is therefore no sign that it's stable. In the other limit, if its carbon can also become graphite with no barrier, which may be too easy, the precursor alone first goes on depositing at 475 °C in rev-vdW-DF2. Only bare C atoms and chains become graphite, so any other fragments can jam the face, and delay that by over 100 K. Near or below the simulated amounts of C* and Si*, DFT's layers rebuild the face or react, so their saturation is unsure, and a real face may go on reacting.", "rev-vdW-DF2": 0.0, "r²SCAN+rVV10": 0.0, "optB88-vdW": 0.0, "RPBE": 0.0}, {"member": "TiF4", "note": "TiF3 leaves as fast as its vapour pressure in the model allows at 375 to 450 °C in r²SCAN+rVV10; 325 to 350 °C in optB88-vdW. That rate is an upper bound, and the pressure can be several powers of ten off, so any etching, onset or end of growth there is unsure. Up to 400 °C the film is etched as TiCl4 in only some functionals (350 to 400 °C in rev-vdW-DF2; 300 to 400 °C in optB88-vdW), so that may be their error. In rev-vdW-DF2 at 400 °C a dose converts or removes nearly all of the main solid in the one layer within reach, so with a deeper reach it might go on. Near or below the simulated amounts of Si*, DFT's layers rebuild the face or react, so their saturation is unsure, and a real face may go on reacting.", "rev-vdW-DF2": 0.0, "r²SCAN+rVV10": 0.0, "optB88-vdW": 0.0, "RPBE": 0.0}, {"member": "TiI4", "note": "With shared crowding, 0 K. In rev-vdW-DF2 at 325 °C more of the metal goes into TiSi than into TiSi2. It counts as the film because the whole deposit is within 9 at.% of its composition. Near or below the simulated amounts of Si*, DFT's layers rebuild the face or react, so their saturation is unsure, and a real face may go on reacting.", "r²SCAN+rVV10": 0.0, "optB88-vdW": 0.0, "RPBE": 0.0}]}]}